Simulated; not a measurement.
{"formula": "Sr4Pd4Sn3", "space_group": "C2/c", "property": "Bader charges", "method": {"name": "r²SCAN, with Bader's analysis of the density", "program": "our DFT code", "known_error": "In our tests on over 100 crystals, our DFT code's and VASP's mean charges of an element differed by 0.01 e in the median, and by about 0.3 e at most, in perchlorates, where our DFT code's match a calculation with all the electrons."}, "notes": ["Sites are numbered by element in the order of the structure's list, and are given only where an element's atoms differ by 0.05 e or more.", "A Bader charge is not an oxidation state: in a salt it's usually smaller, and in an alloy it also counts how the atoms share the space.", "Our own script averages the atoms' charges, and gives any maximum of the density on a bond between two like atoms of a non-metal or metalloid to those atoms.", "Electrons between the atoms, as in an electride, count as an atom's unless the density has a maximum there.", "The values leave out spin–orbit coupling."], "structure": {"cell": {"a": 22.812, "b": 6.285, "c": 8.569, "beta": 112.56}, "sites": [["Sr", "8f", 0.0655, 0.1485, 0.4602], ["Sr", "8f", 0.1713, 0.3851, 0.9276], ["Pd", "8f", 0.0622, 0.3703, 0.1002], ["Pd", "8f", 0.2195, 0.1452, 0.6076], ["Sn", "4e", 0, 0.6358, 0.25], ["Sn", "8f", 0.1727, 0.1255, 0.2691]], "relaxed_in": "r²SCAN", "starting_structure": "a guess, made by putting other elements into another crystal's structure, and relaxing or resizing it with learned potentials"}, "values": {"mean_charges_e": {"Sr": 1.35, "Pd": -1.03, "Sn": -0.42}, "charges_of_unlike_sites_e": {"Pd1": -1.09, "Pd2": -0.98, "Sn1": -0.59, "Sn2": -0.34}, "mean_basin_volumes_Å3": {"Sr": 20.2, "Pd": 27.8, "Sn": 30.6}}, "ground_state": {"method": "r²SCAN", "program": "our DFT code", "energy_above_hull_meV_per_atom": 0, "magnetic_order": "none"}, "run_times": {"this_property": ["Our DFT code, r²SCAN single point with Bader charges (22 atoms, 200 k-points): 34 s on 16 vCPUs (AMD EPYC)."]}}